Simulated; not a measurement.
{"formula": "PdP3O9", "space_group": "P-1", "property": "effective masses", "method": {"name": "r²SCAN without spin–orbit coupling or phonons, as the bare bands' conductivity masses, averaged over each edge's carriers at 300 K", "program": "The DFT code and BoltzTraP2 26.3.1", "known_error": "We have no test on magnets or on bands as narrow as its electrons' and holes', whose masses depend strongly on the functional, and whose real carriers often hop as small polarons."}, "notes": ["A carrier's mass is the harmonic mean over directions.", "The distance to the next band is the least at one k-point, among the states within 0.1 eV of the edge.", "A density-of-states mass is that of one band with both spins which would hold as many carriers.", "The moments are held in their order, which a real crystal may have lost at 300 K. Another order, even of nearly the same energy, can halve or double a heavy mass.", "Values are capped at 50 mₑ. A heavier mass is only rough, and the interpolation's noise can make it far too light.", "Coordinates of k are in the reciprocal axes of the conventional cell.", "The remaining notes are on the crystal's structure and ground state.", "r²SCAN can choose the wrong magnetic order, or give one to a crystal that really has none."], "caution": "Some of these results are doubtful; see the notes after them.", "values": {"electron_mass_mₑ": 18, "electron_masses_by_direction_mₑ": {"at 11° from [111]": 8.4, "at 32° from [1−1−1]": 24, "at 23° from b": "over 50"}, "electron_density_of_states_mass_mₑ": 7.8, "effective_density_of_conduction_states_at_300_K_per_cm3": 5.5e+20, "conduction_bottom_at": "Γ", "distance_to_the_next_conduction_band_of_its_spin_eV": 0.07, "distance_to_the_conduction_bottom_of_the_other_spin_eV": 0.28, "hole_mass_mₑ": 20, "hole_masses_by_direction_mₑ": {"along a": 7.7, "at 6° from [01−1]": "over 50", "at 17° from [011]": "over 50"}, "hole_density_of_states_mass_mₑ": 8.1, "effective_density_of_valence_states_at_300_K_per_cm3": 5.8e+20, "valence_top_at": "zone-boundary point k = (0.5, −0.5, 0.5)", "distance_to_the_next_valence_band_of_its_spin_eV": 0.07, "distance_to_the_valence_top_of_the_other_spin_eV": 0.71}, "structure": {"cell": {"a": 5.101, "b": 6.981, "c": 10.373, "alpha": 100.08, "beta": 92.05, "gamma": 91.64}, "sites": [["Pd", "1a", 0, 0, 0], ["Pd", "1g", 0, 0.5, 0.5], ["P", "2i", 0.2518, 0.3091, 0.2321], ["P", "2i", 0.4563, 0.0499, 0.8212], ["P", "2i", 0.4811, 0.33, 0.637], ["O", "2i", 0.1022, 0.2686, 0.1024], ["O", "2i", 0.1035, 0.2916, 0.3525], ["O", "2i", 0.1659, 0.0711, 0.842], ["O", "2i", 0.1902, 0.3652, 0.6297], ["O", "2i", 0.3566, 0.865, 0.0696], ["O", "2i", 0.365, 0.6779, 0.4821], ["O", "2i", 0.3872, 0.5176, 0.2419], ["O", "2i", 0.4895, 0.8672, 0.3092], ["O", "2i", 0.4984, 0.1746, 0.2295]], "relaxed_in": "r²SCAN", "starting_structure": "a guess, made by putting other elements into another crystal's structure, and relaxing or resizing it with learned potentials"}, "ground_state": {"method": "r²SCAN", "program": "dft", "energy_above_hull_meV_per_atom": 0, "magnetic_order": "ferromagnetic", "kind_of_order_is_decided_in_this_method": false}, "notes_on_the_results": {"notes": ["Electrons, whose edge lies at Γ: 8.41 mₑ at 11° from [111], 24.5 at 32° from [1−1−1] and 99 at 23° from b, with a harmonic mean of 17.7. Their density-of-states mass, that of one band with both spins which would hold as many carriers as all their valleys do, is 7.80 mₑ. At the edge's own wavevector, the next band of its spin lies 0.25 eV higher. Among the states within 0.1 eV of the edge, that vertical distance falls to about 0.07 eV. The other spin's edge lies about 0.28 eV higher.", "Holes, whose edge lies at the zone-boundary point k = (0.5, −0.5, 0.5): 7.69 mₑ along a, 83 at 6° from [01−1] and 180 at 17° from [011], with a harmonic mean of 20.3. Their density-of-states mass, that of one band with both spins which would hold as many carriers as all their valleys do, is 8.10 mₑ. At the edge's own wavevector, the next band of its spin lies 0.09 eV lower. Among the states within 0.1 eV of the edge, that vertical distance falls to about 0.07 eV. The other spin's edge lies about 0.71 eV lower.", "The gap of these bands, 1.09 eV, is well under HSE06's, 2.59, so their edges may be other states than the real ones, or have other shapes.", "The remaining notes are on the crystal's structure and ground state.", "The magnetic order is undecided, since the lowest states are too close to rank with confidence.", "Without a U, the gap in r²SCAN of a compound with moments on an open d shell can be several times too narrow."]}, "run_times": {"this_property": ["r²SCAN single point with band energies, 4 runs (26 atoms, 120 k-points, spin-polarised): from 43 s (bands at 82 k-points) to 63 s (bands at 320 k-points) on 16 vCPUs (AMD EPYC), summing to 3.6 min.", "BoltzTraP2, band interpolation and Boltzmann transport (26 atoms, 6 bands, 322 irreducible k-points): 3 s on 4 vCPUs (AMD EPYC).", "Together these used 58 vCPU-minutes."]}}